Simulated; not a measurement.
{"property": "nucleation of a metal on a surface: a small cluster", "metal": "Cu", "atoms": 2, "substrate": "Si(100)-(2×1), with one F on each dimer atom", "series": ["Cu clusters on Si(100)-(2×1), with one F on each dimer atom, by the number of atoms", "Clusters of 2 atoms on Si(100)-(2×1), with one F on each dimer atom, by the metal", "Clusters of 2 Cu atoms, by the substrate"], "slab": "The slab was cut from the bulk crystal, with 7 atomic layers and an H-capped back. The lowest 2 layers and their H are held. Its cell has 80 atoms.", "method": "Plane-wave PAW DFT, with a dipole correction, a 2×2 k-mesh shifted off Γ and 0.03 eV of Gaussian smearing, from which the energies are extrapolated to none. r²SCAN+rVV10 (cutoff 570 eV) chose the structures. PBEsol (510 eV) and rev-vdW-DF2 (510 eV) relaxed those again wherever they give a value, with no wider search. All are on r²SCAN+rVV10's lattice. HSE06+D3(BJ) (510 eV) gives single points on r²SCAN+rVV10's structures. In the DFT code each final energy had a search for lower electronic states with collinear spins, which doesn't try every magnetic order. There is no spin–orbit, zero-point or thermal term, and no vibrations were calculated. The free atom is in each method's lowest state, which needn't be the real atom's.", "search": "The learned potentials PET-MAD-S v1.6.0 and PET-OMat-S v1.0.0 (with D3) and a third one relaxed 486 random, grown and altered starts, some of them as deep as the lone adatom, and any that split or came within 4.3 Å of its periodic image was dropped. r²SCAN+rVV10 at 450 eV on a 1×1 k-mesh shifted off Γ began to relax 12 of their low structures, and went on with 3, of which 2 had the full settings. A potential also chose some of the relaxations' steps, but every structure here ends on DFT's own forces (at most 0.06 eV/Å, or 0.08 in the other relaxed methods).", "definitions": "On the learned potentials most of this metal's clusters break bonds of this surface, so flat and heaped ones aren't compared. The energies are of the lowest structure that was met by relaxing clusters onto the surface, and include any reaction, so the binding against free atoms is only a lower bound. A positive binding is a gain.", "known_errors": "This method missed our own marks against measurements. In r²SCAN+rVV10, dimers' binding on metals had a median error of 47% (0.09 eV; always guessing the measured median gives 34%), too strong in 6 of 14, with the right sign in 10 of 11 changes over 0.1 eV. Lone atoms' binding, nearly all on metals, had a median error of 26% (0.53 eV; always guessing the measured median gives 15%), too strong in 21 of 26, with the right sign in 48 of 62 changes over 0.1 eV. Whether the flat cluster of six is the lower gave the observed wetting in 50 of 59 pairs, and wrongly said 'wets' in 9 and 'does not wet' in 0, while guessing that metals alone are wetted gets 50. No nitride, silica or passivated face was among these. A search of twice the effort from another seed, on 5 random pairs of this sort, ended over 0.1 eV lower for 3 of 10 structures and as much higher for 1 (by at most 0.6 eV, or 4% of that one's binding against free atoms).", "doubts": ["Some of these results are doubtful; see the notes after them."], "energies_eV": {"binding per atom, against lone adatoms": {"r²SCAN+rVV10": 0.34, "PBEsol": 0.04, "rev-vdW-DF2": 0.41, "HSE06+D3(BJ)": 0.32}, "energy per atom over the bulk metal": {"r²SCAN+rVV10": 1.41, "PBEsol": 1.35, "rev-vdW-DF2": 1.33}, "binding per atom, against free atoms": {"r²SCAN+rVV10": 2.73, "PBEsol": 2.73, "rev-vdW-DF2": 2.27, "HSE06+D3(BJ)": 2.19}}, "agreement_on_the_sign": {"binding per atom, against lone adatoms": "too close to tell, as a value is within 0.04 eV of zero"}, "structures_in_r²SCAN+rVV10": {"surface_cell_ang": [[10.87, 0.0], [0.0, 10.87]], "lowest": {"shape": "a line", "distances_between_neighbours_ang": [2.35], "each_atom's_nearest_in_the_slab_ang": ["Si 2.37, Si 2.37, Si 2.42, Si 2.42, Si 2.65, Si 2.68", "Si 2.24, Si 2.24"], "heights_over_the_clean_slab's_highest_atom_but_H_ang": [-1.45, -0.26], "slab_bonds_parted": {"Si–Si": 1}, "largest_move_of_a_slab_atom_but_H_ang": 1.84, "bader_charge_e": 0.04, "atoms'_Hirshfeld_moments_muB": [0.0, 0.0], "moment_of_the_cell_muB": 0.0, "highest_filled_and_lowest_empty_level_on_the_mesh_from_the_vacuum_eV": [-6.0, -4.88], "binding_within_the_cluster_lifted_off_and_frozen_eV": 2.15, "binding_of_that_frozen_cluster_to_the_slab_eV": 3.31, "distance_to_its_periodic_image_ang": 9.6, "atoms_from_its_middle_ang": ["Cu 0.72 0.72 -0.60", "Cu -0.72 -0.72 0.60"], "nearest_slab_atoms_ang": ["Si -1.96 0.85 -0.41", "Si 0.85 -1.95 -0.41", "Si -0.61 2.19 -1.89", "Si 2.19 -0.62 -1.89", "Si 3.08 1.23 -0.63", "Si 1.23 3.08 -0.63", "Si 0.78 0.78 -3.25", "F 3.57 0.86 0.85", "F 0.86 3.57 0.85"]}}, "states_in_HSE06+D3(BJ)": {"lowest": {"moment_of_the_cell_muB": 0.0, "highest_filled_and_lowest_empty_level_on_the_mesh_from_the_vacuum_eV": [-6.33, -4.74]}, "clean slab": {"band_edges_from_the_vacuum_on_a_2x2_mesh_through_Gamma_eV": [-7.05, -5.41]}}, "lone_adatom": {"binding_against_the_free_atom_eV": {"r²SCAN+rVV10": 2.39, "PBEsol": 2.69, "rev-vdW-DF2": 1.86, "HSE06+D3(BJ)": 1.87}, "in_r²SCAN+rVV10": {"each_atom's_nearest_in_the_slab_ang": ["Si 2.38, Si 2.38, Si 2.38, Si 2.38, Si 2.40, Si 2.49"], "heights_over_the_clean_slab's_highest_atom_but_H_ang": [-3.05], "largest_move_of_a_slab_atom_but_H_ang": 0.1, "bader_charge_e": -0.01, "atoms'_Hirshfeld_moments_muB": [0.0], "moment_of_the_cell_muB": 0.0, "work_function_eV": 5.38}}, "free_atom's_unpaired_electrons": {"r²SCAN+rVV10": 1.0, "PBEsol": 1.0, "rev-vdW-DF2": 1.0, "HSE06+D3(BJ)": 1.0}, "bulk_metal_cohesive_energy_eV": {"r²SCAN+rVV10": 4.14, "PBEsol": 4.08, "rev-vdW-DF2": 3.6}, "clean_slab_in_r²SCAN+rVV10": {"band_edges_from_the_vacuum_on_a_2x2_mesh_through_Gamma_eV": [-6.68, -5.48]}, "notes_on_the_results": {"doubts": ["The lone adatom lies 3.0 Å below the slab's highest atom but H, and so in the surface or a hollow of it.", "An atom of the lowest cluster lies 1.4 Å below the slab's highest atom but H, and so in the surface or a hollow of it.", "In r²SCAN+rVV10 the lone adatom has sunk into the surface, while 2 of the 2 atoms of the cluster that the energies use lie over 1.5 Å higher. So its bindings against lone adatoms include the cost of bringing those up, and don't say how atoms bind when they meet on top of the surface.", "On the learned potentials, bonds of the slab parted under 88% of the clusters of four that were let down on it. Such structures are many, so a lower one may well have been missed, for the lone adatom too."]}, "run_times": ["relaxations with a learned potential, and not DFT, 3 runs (81 to 82 atoms): 9 to 11 s each on one shared H100.", "search for a cluster's structures on the learned potential PET-MAD-S v1.6.0, 2 runs (81 to 82 atoms): 367 to 466 s each on 8 vCPUs (AMD EPYC, Intel Xeon).", "search for a cluster's structures on the learned potential PET-OMat-S v1.0.0, 2 runs (81 to 82 atoms): 294 to 688 s each on 8 vCPUs (AMD EPYC).", "r²SCAN+rVV10 points of a first look at a cluster, in the DFT code, 10 runs (81 to 82 atoms): 79 to 150 s each on 8 vCPUs (AMD EPYC 9755, Intel Xeon).", "r²SCAN+rVV10 points of a first look at a cluster (first steps chosen on PET-MAD-S v1.6.0, corrected to them), in the DFT code, 4 runs (81 to 82 atoms): 123 to 220 s each on 8 vCPUs (AMD EPYC 9755, Intel Xeon).", "r²SCAN+rVV10 points of a first look at a cluster (first steps chosen on PET-OMat-S v1.0.0, corrected to them), in the DFT code, 6 runs (81 to 82 atoms): 91 to 287 s each on 8 vCPUs (AMD EPYC, AMD EPYC 9755).", "r²SCAN+rVV10 points that relax a cluster (first steps chosen on PET-OMat-S v1.0.0, corrected to them), in the DFT code, 3 runs (81 to 82 atoms): 61 to 137 s each on 8 vCPUs (AMD EPYC 9755).", "r²SCAN+rVV10 points that relax a cluster, in the DFT code, 3 runs (81 to 82 atoms): 54 to 190 s each on 8 vCPUs (AMD EPYC 9755).", "r²SCAN+rVV10 points that relax a cluster, with the search for lower states (first steps chosen on PET-OMat-S v1.0.0, corrected to them), in the DFT code, 2 runs (81 to 82 atoms): 343 to 605 s each on 16 vCPUs (Intel Xeon).", "r²SCAN+rVV10 points that relax a cluster, with the search for lower states, in the DFT code (82 atoms): 310 s on 16 vCPUs (Intel Xeon 6975P-C).", "search for a cluster's structures at the lone adatom's depth, on the learned potential PET-MAD-S v1.6.0 (82 atoms): 75 s on 16 vCPUs (AMD EPYC).", "search for a cluster's structures at the lone adatom's depth, on the learned potential PET-OMat-S v1.0.0 (82 atoms): 76 s on 16 vCPUs (Intel Xeon).", "PBEsol points that relax a cluster, with the search for lower states (first steps chosen on PET-OMat-S v1.0.0, corrected to them), in the DFT code, 2 runs (81 to 82 atoms): 70 to 165 s each on 16 vCPUs (AMD EPYC, AMD EPYC 9755).", "rev-vdW-DF2 points that relax a cluster, with the search for lower states (first steps chosen on PET-OMat-S v1.0.0, corrected to them), in the DFT code, 2 runs (81 to 82 atoms): 85 to 145 s each on 16 vCPUs (AMD EPYC, Intel Xeon 6975P-C).", "HSE06+D3(BJ) single point of a cluster on its slab, with the search for lower states, in the DFT code, 2 runs (81 to 82 atoms): 769 to 1,288 s each on 32 vCPUs (AMD EPYC 9755, Intel Xeon).", "r²SCAN+rVV10 single points of a cluster lifted off its slab, with the search for lower states, in the DFT code (2 atoms): 114 s on 8 vCPUs (Intel Xeon).", "r²SCAN+rVV10 relaxation of a clean slab (80 atoms): 131 s on 16 vCPUs (Intel Xeon).", "test of whether clusters break a slab's bonds, on the learned potential PET-MAD-S v1.6.0 (84 atoms): 200 s on 4 vCPUs (Intel Xeon).", "test of whether clusters break a slab's bonds, on the learned potential PET-OMat-S v1.0.0 (84 atoms): 153 s on 4 vCPUs (Intel Xeon).", "drawing of a cluster's random starts, 5 runs (81 to 83 atoms): 2 to 4 s each on 4 vCPUs (AMD EPYC, Intel Xeon).", "r²SCAN+rVV10 points that relax a cluster (first steps chosen on PET-MAD-S v1.6.0, corrected to them), in the DFT code (81 atoms): 130 s on 8 vCPUs (AMD EPYC 9755).", "r²SCAN+rVV10 points that relax a cluster, with the search for lower states (first steps chosen on PET-MAD-S v1.6.0, corrected to them), in the DFT code (81 atoms): 524 s on 16 vCPUs (Intel Xeon).", "PBEsol relaxation of a clean slab, 2 runs (80 atoms): 22 to 46 s each on 16 vCPUs (AMD EPYC, Intel Xeon 6975P-C).", "rev-vdW-DF2 relaxation of a clean slab, 2 runs (80 atoms): 29 to 92 s each on 16 vCPUs (Intel Xeon).", "r²SCAN+rVV10 single point of a clean slab, with the search for lower states, in the DFT code (80 atoms): 118 s on 16 vCPUs (Intel Xeon).", "r²SCAN+rVV10 states of a free atom in the DFT code (1 atoms): 40 s on 8 vCPUs (AMD EPYC).", "r²SCAN+rVV10 relaxation of a bulk metal in the DFT code (1 atoms): 10 s on 8 vCPUs (AMD EPYC).", "r²SCAN+rVV10 single point of a clean slab, for its band edges, in the DFT code (80 atoms): 17 s on 32 vCPUs (Intel Xeon).", "PBEsol single point of a clean slab, with the search for lower states, in the DFT code (80 atoms): 43 s on 16 vCPUs (Intel Xeon).", "PBEsol states of a free atom in the DFT code (1 atoms): 11 s on 8 vCPUs (AMD EPYC).", "PBEsol relaxation of a bulk metal in the DFT code (1 atoms): 8 s on 8 vCPUs (AMD EPYC).", "rev-vdW-DF2 single point of a clean slab, with the search for lower states, in the DFT code (80 atoms): 142 s on 16 vCPUs (Intel Xeon).", "rev-vdW-DF2 states of a free atom in the DFT code (1 atoms): 20 s on 8 vCPUs (AMD EPYC).", "rev-vdW-DF2 relaxation of a bulk metal in the DFT code (1 atoms): 8 s on 8 vCPUs (AMD EPYC).", "HSE06+D3(BJ) single point of a clean slab, with the search for lower states, in the DFT code (80 atoms): 447 s on 32 vCPUs (Intel Xeon).", "HSE06+D3(BJ) states of a free atom in the DFT code (1 atoms): 29 s on 8 vCPUs (AMD EPYC).", "HSE06+D3(BJ) single point of a clean slab, for its band edges, in the DFT code (80 atoms): 26 s on 32 vCPUs (AMD EPYC 9755)."]}